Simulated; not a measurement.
{"property": "segregation of a dopant, solute or vacancy to a planar fault", "host": "GaN", "host_structure": "wurtzite", "fault": "I1 stacking fault on (0 0 0 1)", "guest": "O on a site of N, at a charge of +1", "series": ["Guests on sites of N at the I1 stacking fault on (0 0 0 1) in wurtzite GaN"], "definition": "A segregation energy is that of the cell with the guest at a site, less that with it at the reference, 11.3 Å from the fault's middle. A negative one means that the fault binds the guest. The cell has a uniform background of opposite charge, and no free carriers. The record is for this charge alone, which needn't be the stable one. The fault is polar: in r²SCAN an electron's potential energy steps by −0.092 eV across it, as the height rises towards the cation face. So a positive guest lies 0.092 eV higher anywhere above the fault, until free carriers screen the step. Its energies are shifted to count from the crystal on the other side, with the repeated cell's own field taken out. Every method takes r²SCAN's step, so they agree more than they otherwise would.", "method": "r²SCAN, with plane waves and PAW, in a fixed periodic cell of 216 sites, in which the faults lie 23 Å apart and the guest 11.0 Å from its images. The learned potential PET-MAD, which knows no charge, relaxed 24 starts, with the guest or its neighbours pushed off each site. r²SCAN relaxed every atom, from each ideal site, shaken and without symmetry. The plane waves faded out smoothly about a cutoff of 540 eV, with Gaussian smearing of 0.01 eV, and energies are taken to zero width. The k-mesh was 2×2×1, shifted off Γ. The DFT code's search for lower electronic states ran on each final structure, and included magnetic ones. HSE06 and PBEsol repeated the main sites as single points on r²SCAN's structures, at 510 and 510 eV. The structures were scaled by 1.000 for PBEsol, which brings the pure host to that functional's own volume. There is no spin–orbit coupling, and no vibration or temperature. Neighbours are listed out to 2.37 Å, or to 1.22 times the nearest one's distance if that is more.", "known_errors": "No segregation energy has been checked against a measurement. Wider or longer cells moved ten guests' energies by 0.003 eV (3%) on average, and at most by 0.019. A search with about three times the starts, and harder shakes, changed one of 32 cases drawn at random by over 0.01 eV: an interstitial H, by 0.08. None of those guests had a lone pair.", "segregation_energy_on_the_site_nearest_the_fault's_middle_eV": {"r2SCAN": 0.08, "HSE06": 0.078, "PBEsol": 0.079}, "agreement": "The methods agree on the sign. They span 0.002, or 3% of their mean size.", "lowest_site_near_the_fault": {"height_ang": -1.62, "segregation_energy_eV": {"r2SCAN": 0.0, "HSE06": -0.004, "PBEsol": 0.002}}, "sites": [{"height_ang": 0.98, "segregation_energy_eV": {"r2SCAN": 0.08, "HSE06": 0.078, "PBEsol": 0.079}, "r2SCAN": {"without_the_guest": {"stacking": "cubic", "neighbours_ang": "3 Ga at 1.947, 1 Ga at 1.955", "bader_charge_e": -1.66}, "neighbours_ang": "3 Ga at 2.028, 1 Ga at 2.053", "move_off_the_site_ang": 0.0, "bader_charge_e": -1.34, "gap_on_a_mesh_that_misses_the_band_edges_eV": 2.8}}, {"height_ang": -1.62, "segregation_energy_eV": {"r2SCAN": 0.0, "HSE06": -0.004, "PBEsol": 0.002}, "r2SCAN": {"without_the_guest": {"stacking": "hexagonal", "neighbours_ang": "3 Ga at 1.946, 1 Ga at 1.953", "bader_charge_e": -1.66}, "neighbours_ang": "3 Ga at 2.027, 1 Ga at 2.045", "move_off_the_site_ang": 0.0, "bader_charge_e": -1.34, "gap_on_a_mesh_that_misses_the_band_edges_eV": 2.84}}, {"height_ang": 3.57, "segregation_energy_eV": {"r2SCAN": 0.095}, "r2SCAN": {"without_the_guest": {"stacking": "hexagonal", "neighbours_ang": "3 Ga at 1.946, 1 Ga at 1.953", "bader_charge_e": -1.67}, "neighbours_ang": "3 Ga at 2.028, 1 Ga at 2.041", "move_off_the_site_ang": 0.0, "bader_charge_e": -1.35, "gap_on_a_mesh_that_misses_the_band_edges_eV": 2.81}}, {"height_ang": -4.21, "segregation_energy_eV": {"r2SCAN": 0.001}, "r2SCAN": {"without_the_guest": {"stacking": "hexagonal", "neighbours_ang": "3 Ga at 1.946, 1 Ga at 1.953", "bader_charge_e": -1.67}, "neighbours_ang": "3 Ga at 2.028, 1 Ga at 2.045", "move_off_the_site_ang": 0.0, "bader_charge_e": -1.35, "gap_on_a_mesh_that_misses_the_band_edges_eV": 2.88}}, {"height_ang": -9.39, "segregation_energy_eV": {"r2SCAN": 0.0}, "r2SCAN": {"without_the_guest": {"stacking": "hexagonal", "neighbours_ang": "3 Ga at 1.946, 1 Ga at 1.953", "bader_charge_e": -1.67}, "neighbours_ang": "3 Ga at 2.028, 1 Ga at 2.045", "move_off_the_site_ang": 0.01, "bader_charge_e": -1.35, "gap_on_a_mesh_that_misses_the_band_edges_eV": 2.89}}, {"height_ang": 11.35, "role": "the reference", "stands_at_eV": 0.092, "r2SCAN": {"without_the_guest": {"stacking": "hexagonal", "neighbours_ang": "3 Ga at 1.946, 1 Ga at 1.953", "bader_charge_e": -1.67}, "neighbours_ang": "3 Ga at 2.028, 1 Ga at 2.045", "move_off_the_site_ang": 0.01, "bader_charge_e": -1.35, "gap_on_a_mesh_that_misses_the_band_edges_eV": 2.86}}], "clean_fault_r2SCAN": {"energy_mJ_per_m2": 25.0, "expansion_along_the_normal_ang": 0.005, "volume_for_each_site_ang3": 11.38}, "perfect_crystal_r2SCAN": {"space_group": "P6_3mc (186)", "unstrained_cell_to_which_the_indices_refer": {"a_ang": 3.184, "b_ang": 3.184, "c_ang": 5.184, "alpha": 90.0, "beta": 90.0, "gamma": 120.0}, "bulk_modulus_at_fixed_shape_and_sites_GPa": 197, "unstrained_gap_eV": 2.37}, "structures_r2SCAN": {"about": "The atoms are those nearest the guest, in Å from it, with z along the fault's normal.", "cell_ang": [[9.551, -5.514, 0.0], [0.0, 11.029, 0.0], [-1.592, 0.919, 23.334]], "at_a_height_of_0.98_ang": ["O 0.000 0.000 0.000", "Ga 0.000 -1.914 0.669", "Ga 1.658 0.957 0.669", "Ga -1.658 0.957 0.669", "Ga 0.000 0.000 -2.053", "N 0.000 -1.830 2.586", "N 1.585 0.916 2.586", "N -1.591 -0.919 -2.582", "N 0.000 1.838 -2.582", "N -1.585 0.916 2.586", "N 1.592 -0.919 -2.582", "N 1.583 2.751 -0.006", "N 3.174 -0.004 -0.006", "N -1.591 -2.746 -0.006", "N 1.591 -2.746 -0.006", "N -3.174 -0.004 -0.006", "N -1.583 2.751 -0.006", "Ga 0.000 0.000 3.249"], "at_the_reference": ["O 0.000 0.000 0.000", "Ga -1.658 0.958 0.667", "Ga 0.000 -1.915 0.667", "Ga 1.659 0.958 0.667", "Ga 0.000 0.000 -2.045", "N 0.000 -1.838 -2.575", "N 1.592 0.919 -2.575", "N -1.592 0.919 -2.575", "N -1.585 0.915 2.585", "N 1.585 0.915 2.585", "N 0.000 -1.830 2.585", "N 1.582 2.752 -0.002", "N 3.174 -0.006 -0.002", "N -1.592 -2.746 -0.002", "N 1.592 -2.746 -0.002", "N -3.174 -0.006 -0.002", "N -1.582 2.752 -0.002", "Ga 0.000 0.000 3.249"]}, "run_times": ["r²SCAN relaxation of the perfect crystal, in the DFT code (4 atoms): 12 s on 8 vCPUs (AMD EPYC).", "r²SCAN relaxation of a fault, with single points of it and of the perfect crystal, in the DFT code, 2 runs (18 to 38 atoms): 34 to 127 s each on 16 vCPUs (AMD EPYC).", "a search of a guest's sites and forms on the learned potential PET-MAD (216 atoms): 129 s on 16 vCPUs (AMD EPYC).", "r²SCAN runs of the wide cell without a guest, in the DFT code, 2 runs (216 atoms): 62 to 105 s each on 16 vCPUs (AMD EPYC, Intel Xeon).", "r²SCAN relaxation and single point of a guest at one site, in the DFT code, 6 runs (216 atoms): 339 to 857 s each on 16 vCPUs (AMD EPYC, Intel Xeon).", "HSE06 single points on r²SCAN's structures, in the DFT code (216 atoms): 4,108 s on 32 vCPUs (AMD EPYC 9755).", "PBEsol search for the perfect crystal's volume, in the DFT code (4 atoms): 4 s on 8 vCPUs (AMD EPYC).", "PBEsol single points on r²SCAN's structures, in the DFT code, 3 runs (216 atoms): 136 to 162 s each on 16 vCPUs (AMD EPYC)."]}